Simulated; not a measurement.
{"formula": "RbCeSiS4", "space_group": "P2_1", "property": "magnetic ground state among collinear orders", "method": {"name": "r²SCAN+rVV10", "program": "dft", "known_error": "On compounds of Ce, Yb and the actinides in our tests, it told rightly whether a magnet has a net moment or is an antiferromagnet in 29 of 41, and gave moments to 30 of 43 that have no magnetic order. Its competing phases and elements may have used any of our builds. Put on one zero, their energies agreed within 0.13 meV per atom in nine of ten, but about one magnetic run in fifty ended in another state."}, "notes": ["The moments are spins alone, and a site's is that within a sphere whose radius is about 0.4 of its atom's shortest bond.", "r²SCAN leaves the 4f electron of trivalent Ce at the Fermi level, which can make an insulator a metal. A partly filled 4f shell has several states in r²SCAN, and a calculation can end in one that is up to 0.1 eV per atom above the lowest.", "The moment on Ce is the spin alone, without the orbital moment, which opposes the spin and is usually larger."], "caution": "Some of these results are doubtful; see the notes after them.", "structure": {"cell": {"a": 6.518, "b": 6.662, "c": 8.924, "beta": 108.34}, "sites": [["Rb", "2a", 0.2238, 0, 0.433], ["Ce", "2a", 0.2658, 0.0201, 0.9484], ["Si", "2a", 0.2924, 0.4896, 0.1812], ["S", "2a", 0.1005, 0.4924, 0.3313], ["S", "2a", 0.0996, 0.4542, 0.9403], ["S", "2a", 0.4867, 0.7521, 0.2116], ["S", "2a", 0.4793, 0.7516, 0.7746]], "relaxed_in": "r²SCAN+rVV10", "starting_structure": "a guess, made by putting other elements into another crystal's structure, and relaxing or resizing it with learned potentials"}, "values": {"magnetic_order": "ferromagnetic", "kind_of_order_is_decided_in_this_method": false, "net_moment_μB_per_formula_unit": 1.0, "magnetisation_T": 0.063, "site_moments_μB": {"Ce": 0.99}}, "ground_state": {"method": "r²SCAN+rVV10", "program": "dft", "energy_above_hull_meV_per_atom": 0}, "notes_on_the_results": {"notes": ["By their coarse meshes of k-points, the list's energies can be several meV off.", "The magnetic order is undecided, since the lowest states are too close to rank with confidence. One of them has opposed spins and no net moment, and the values are for another.", "This is the lowest state found from 11 collinear starts. The list's distances and energies, per Ce, are from rougher runs with fewer k-points, on the structure relaxed from parallel spins. With the full k-points, and relaxed only where that promised a gain, the best other state lies 0.2 meV per Ce higher. The list leaves out further states, from −3.4 up.", "Beside the open 4f shell of trivalent Ce, the gap in r²SCAN+rVV10 usually opens at the 4f levels, and one of this size was typically a third of HSE06's in our tests."]}}